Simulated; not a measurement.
{"formula": "EuHf2N3", "space_group": "P-3m1", "property": "magnetic ground state among collinear orders", "method": {"name": "r²SCAN", "program": "dft", "known_error": "On compounds whose moments are Eu's in our tests, it told rightly whether a magnet has a net moment or is an antiferromagnet in 40 of 65, gave a net moment to 25 of the 51 antiferromagnets, and gave moments to all 6 that have no magnetic order. Its competing phases and elements may have used any of our builds. Put on one zero, their energies agreed within 0.13 meV per atom in nine of ten, but about one magnetic run in fifty ended in another state."}, "notes": ["The moments are spins alone, and a site's is that within a sphere whose radius is about 0.4 of its atom's shortest bond.", "A label such as N2 counts that element's sites, in the structure's order.", "The values with spin–orbit coupling rest on a further run, with no atom moved and the spins started along c. All the others leave it out.", "The polarisation is averaged over about 0.1 eV.", "Eu's filled 4f levels lie too high, and can add states of one spin at the Fermi level, so the polarisation may be far too large.", "r²SCAN puts Eu's filled 4f levels too high, which narrows the gap of a compound of divalent Eu or closes it, and its volume can be 5% too small.", "r²SCAN can choose the wrong magnetic order in a metal."], "caution": "Some of these results are doubtful; see the notes after them.", "values": {"magnetic_order": "ferromagnetic", "kind_of_order_is_decided_in_this_method": true, "net_moment_μB_per_formula_unit": 6.91, "magnetisation_T": 1.04, "site_moments_μB": {"Eu": 6.58, "N2": -0.06}, "spin_polarisation_at_fermi_level_percent": 15, "with_spin_orbit": {"sizes_of_spin_moments_μB": {"Eu": 6.54}, "net_spin_moment_μB_per_formula_unit": 6.85}, "without_it_on_the_same_k_points": {"sizes_of_spin_moments_μB": {"Eu": 6.58}, "net_spin_moment_μB_per_formula_unit": 6.88}, "list_of_orders": [{"order": "parallel spins", "energy_meV_per_magnetic_atom": 0}, {"order": "spins opposed in none of the Eu–Eu pairs at 3.27 Å, none at 5.66 Å and half at 8.41 Å", "energy_meV_per_magnetic_atom": 10.4}, {"order": "spins opposed in none of the Eu–Eu pairs at 3.27 Å, none at 5.66 Å and all at 8.41 Å", "energy_meV_per_magnetic_atom": 17.7}, {"order": "spins opposed in 1/3 of the Eu–Eu pairs at 3.27 Å, 2/3 at 5.66 Å and none at 8.41 Å", "energy_meV_per_magnetic_atom": 17.8}]}, "structure": {"cell": {"a": 3.268, "c": 8.411}, "sites": [["Eu", "1a", 0, 0, 0], ["Hf", "2d", "1/3", "2/3", 0.339], ["N", "1b", 0, 0, 0.5], ["N", "2d", "1/3", "2/3", 0.7925]], "relaxed_in": "r²SCAN", "starting_structure": "a guess, made by putting other elements into another crystal's structure, and relaxing or resizing it with learned potentials"}, "ground_state": {"method": "r²SCAN", "program": "dft", "energy_above_hull_meV_per_atom": 0}, "notes_on_the_results": {"notes": ["By their coarse meshes of k-points, the list's energies can be several meV off.", "This is the lowest state found from seven collinear starts. The list's distances and energies, per Eu, are from rougher runs with fewer k-points, on the structure relaxed from parallel spins. With the two compared states relaxed and with the full k-points, the best other state of short period (spins opposed in none of the pairs at 3.27 Å, none at 5.66 Å and all at 8.41 Å) lies 18.4 meV per Eu higher. An order that turns over less often, as with two layers up and two down, or unevenly, as with one spin in four, lies closer to parallel spins, at +10.2 meV per Eu with the full k-points, but isn't counted as the best other state. The list leaves out further states, from +32 up."]}}